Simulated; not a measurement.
{"step": "CH3N* → CH3* + N*", "face": "W(110)", "method": "r²SCAN+rVV10 single points in two plane-wave PAW programs, our DFT code and VASP 6.6.1 (at 600 eV, mostly on its GW or hard potentials, with real-space projectors and from a rough start in RPBE), on a saddle and the minima on its two sides, as rev-vdW-DF2 made them from a learned potential's path. They share the slab of 64 atoms, the k-mesh and the smearing. Both values are without spin, so that they can be compared. rev-vdW-DF2 found no moment at the saddle, though r²SCAN may have a lower, magnetic state. The minima needn't be the lowest states of the reactants and products, and a star marks what is adsorbed. This tests the programs, and says nothing of the functional's own error.", "bonded": {"before": "N to 3 W", "top": "C to 1 W; N to 3 W", "after": "C to 3 W; N to 3 W"}, "top_above_the_minimum_before_it_eV": {"our DFT code": 1.666, "VASP": 1.666, "difference": "0.000 eV, 0.0% of their mean size"}, "top_above_the_minimum_after_it_eV": {"our DFT code": 2.192, "VASP": 2.196, "difference": "0.004 eV, 0.2% of their mean size"}, "run_times": ["r²SCAN+rVV10 single point on a slab in our DFT code, with a search for lower electronic states, 3 runs (69 atoms): 307 to 319 s each on 16 vCPUs (Intel Xeon)."]}